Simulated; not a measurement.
{"reaction": "WOCl4 + HI → WOCl3I + HCl", "what": "Protolysis in the gas: the I of HI takes the place of Cl on W, and that leaves with its H.", "about": "One reaction of two uncharged molecules in the gas. The first is a precursor for atomic layer or chemical vapour deposition, a fragment of one or the product of its earlier exchanges, and the other a co-reactant, etchant, by-product or radical that it may meet. Such reactions run where doses overlap, and are only analogues of those on a surface. The reaction was listed by rule, so the same pair may react faster in another way, and its molecules may never have been made. Each is taken as a monomer, though some, such as BH3 and many of Al's, dimerise. Formulas show which atoms are joined, and no multiple bonds.", "method": {"program": "PySCF 2.15.1, in Gaussian basis sets with density fitting. Elements beyond Kr have scalar-relativistic core potentials, and lighter ones no relativity.", "search": "The learned potential OrbMol-v2 searched each molecule's shapes, conformers and spins. It sought the path from random guesses with the bonds half made, and by drawing the free molecules together, and followed each saddle down on both sides. Isomers of one complex are taken to interconvert freely.", "structures": "The lowest few forms of each molecule and the lowest path's saddles were relaxed in ωB97X-D3(BJ), in def2-TZVP with def2-SVP on C and H. So were that path's intermediates, and the reactants' complex and the deepest one where the potential binds them by over 34 kJ/mol, in one whole spin. That functional also gave the harmonic vibrations (by finite differences), the dipoles, the Mayer bond orders and the Hirshfeld charges, whose free atoms are spherical, spin-restricted Hartree–Fock ones.", "energies": "Single points on those structures in def2-TZVPD, with no counterpoise correction. ωB97M-V is the main method, and each molecule has the spin that is lowest in it. Open shells are unrestricted, and so is a singlet saddle, pair's complex or molecule with a partly filled d shell, where ωB97X-D3(BJ) finds that lower. Those states were tested for stability only in that functional, from which the others start. The d⁰ molecules of Cr, Ru and Os were tested too, unless a doubt says otherwise, but are taken as open shells only where all four functionals prefer that by 8 kJ/mol or more, since exact exchange favours it. Other singlet molecules are restricted and untested. r²SCAN has no exact exchange, and usually puts barriers too low. Spin–orbit coupling is left out, but for the levels of free O, OH and halogen atoms, which are from separate first-order PBE0 runs in our DFT code.", "CCSD(T)": "On restricted Hartree–Fock orbitals with a frozen core, in def2-TZVPP, plus MP2's change on going to def2-QZVPP. It isn't extrapolated to a complete basis. Transition metals' outer s and p shells, and the d shells of Ga to Br and In to I, are correlated in these valence bases with no counterpoise correction, which overbinds their saddles and complexes (by up to 26 kJ/mol, or 39%, in a few tests in MP2).", "thermal_terms": "Ideal gases at 1 bar, of rigid rotors with unscaled harmonic vibrations, each in one conformer. The entropy of modes under about 100 cm⁻¹ is damped by Grimme's formula. All the methods share these terms.", "rates": "Transition-state theory from the free reactants over each saddle, with Eckart's tunnelling. That is in series with their meeting, as hard spheres 5 Å across, and with the products' parting, by detailed balance with such a meeting (or for a single product, with its falling apart at kT/h). They're forward rates, in the limit of high pressure, with any complex in a steady state. An error of 10 kJ/mol changes one eightfold at 300 °C. The shared entropies' error can be tenfold too, and isn't in the spread."}, "known_errors": ["Against measurements on small molecules, ωB97M-V missed three of our five marks. Its reaction enthalpies are off by 7 kJ/mol on average (8%) in 27 cases with no transition metal, which passed, and by 20 (24%) in 14 with one, which missed. Its 16 rates of abstraction are off threefold on average, which passed. Its 12 other rates are off twentyfold, and their changes between like cases by 106%, which missed. The worst are its only two of transition metals: Ti(NMe2)4 with NH3 is ten million times too slow, for no known reason, and Fe(CO)4 with H2, which changes spin, 20,000 times too fast. Its 20 activation energies are off by 7 kJ/mol (42%), which missed. In that order CCSD(T), which lacks that Ti case, is off by 6%, 16%, elevenfold, eightfold and 21%. Four more cases have no calculated rate. Nearly all the rates are of silanes and germanes, and none is of Mo, W, Ru, Rh or Ir, nor of an exchange between centres, a silylation, an addition to an oxo or a transfer of O.", "In 47 random cases with a rate, most of them small, a separate search from other random starts gave one over ten times higher in 1 (2%), by 300,000 times, and over ten times lower in 2.", "DFT refines only the potential's lowest saddle for a stage, unless that fails. "], "molecules": {"WOCl4": {"spin": "singlet", "reacting_bonds": ["W–Cl 2.28 Å, order 1.10"], "charges_e": ["W +0.69"], "dipole_D": 0.46, "symmetry_number": 4}, "HI": {"spin": "singlet", "reacting_bonds": ["H–I 1.61 Å, order 0.99"], "dipole_D": 0.51, "symmetry_number": 1}, "WOCl3I": {"spin": "singlet", "reacting_bonds": ["W–I 2.62 Å, order 1.12"], "charges_e": ["W +0.63"], "dipole_D": 0.72, "symmetry_number": 1}, "HCl": {"spin": "singlet", "reacting_bonds": ["H–Cl 1.28 Å, order 0.99"], "dipole_D": 1.26, "symmetry_number": 1}}, "reaction_enthalpy_at_298_K_kJ_mol": {"ωB97M-V": 12.1, "PW6B95-D3(BJ)": 5.5, "PBE0-D3(BJ)": 5.5, "r²SCAN-D4": 11.5, "CCSD(T)": 3.3, "range": "8.8 kJ/mol, of values near zero", "signs": "agree"}, "of_which_zero_point_kJ_mol": 1.7, "reaction_entropy_at_298_K_J_mol_K": 10.5, "ωB97M-V_reaction_free_energy_at_1_bar_kJ_mol": {"100 °C": 8.3, "200 °C": 7.5, "300 °C": 6.6, "400 °C": 5.8}, "paths": [{"whole_spin": "singlet", "tries": 192, "path": "The lowest found. A lower one may exist.", "stages": [{"saddle_between": "the reactants' complex and the products' complex, by descents in DFT", "imaginary_mode_cm-1": "445i", "enthalpy_over_the_free_reactants_at_298_K_kJ_mol": {"ωB97M-V": 50.8, "PW6B95-D3(BJ)": 41.2, "PBE0-D3(BJ)": 34.0, "r²SCAN-D4": 36.9, "CCSD(T)": 39.9, "range": "16.8 kJ/mol, 41% of their mean size", "signs": "agree"}, "of_which_zero_point_kJ_mol": -1.6, "entropy_at_298_K_J_mol_K": -146.9, "parting": ["W–Cl 2.55 Å, order 0.56", "H–I 1.95 Å, order 0.41"], "forming": ["W–I 2.95 Å, order 0.59", "H–Cl 1.50 Å, order 0.51"], "charge_on_the_first_reactants_atoms_e": 0.07, "structure_Å": "W 0.00 0.00 0.00; Cl 2.46 -0.64 0.26; Cl -2.02 0.66 -0.69; Cl 0.78 2.10 0.37; Cl -0.19 -2.11 -0.83; O -0.26 -0.40 1.60; I 1.24 0.47 -2.64; H 2.34 -0.20 -1.17"}]}], "rates": {"°C": [100, 200, 300, 400], "log10_rate_constant_cm3_per_molecule_and_s": {"ωB97M-V": [-21.1, -19.5, -18.4, -17.5], "PW6B95-D3(BJ)": [-19.8, -18.4, -17.5, -16.8], "PBE0-D3(BJ)": [-18.8, -17.6, -16.8, -16.2], "r²SCAN-D4": [-19.2, -18.0, -17.1, -16.5], "CCSD(T)": [-19.6, -18.3, -17.4, -16.7], "range": [2.3, 1.9, 1.6, 1.3]}, "ωB97M-V_log10_chance_per_collision": [-11.5, -9.9, -8.8, -8.0], "ωB97M-V_limited_at_300_°C_by": "a saddle", "ωB97M-V_tunnelling_factor_at_the_highest_saddle": [1.1, 1.1, 1.1, 1.0]}, "run_times": ["search over shapes, conformers and spins, with the learned potential OrbMol-v2, 4 runs (2 to 6 atoms): 7 to 25 s each on 4 vCPUs (AMD EPYC, Intel Xeon).", "ωB97X-D3(BJ) relaxations and vibrations, and single points in four functionals, in PySCF, 2 runs (6 atoms): 318 to 356 s each on 8 vCPUs (AMD EPYC).", "ωB97X-D3(BJ) relaxations and vibrations, and single points in four functionals, in PySCF, 2 runs (2 atoms): 8 to 11 s each on 4 vCPUs (AMD EPYC).", "search for a reaction's path, with the learned potential OrbMol-v2, 2 runs (8 atoms): 132 to 275 s each on 16 vCPUs (AMD EPYC).", "ωB97X-D3(BJ) saddle search and vibrations, and single points in four functionals, in PySCF (8 atoms): 2,335 s on 8 vCPUs (AMD EPYC).", "CCSD(T) in a triple-zeta basis, and MP2 in that and a quadruple-zeta one, in PySCF, 2 runs (6 to 8 atoms): 824 to 3,268 s each on 16 vCPUs (AMD EPYC).", "CCSD(T) in a triple-zeta basis, and MP2 in that and a quadruple-zeta one, in PySCF (6 atoms): 892 s on 8 vCPUs (AMD EPYC).", "CCSD(T) in a triple-zeta basis, and MP2 in that and a quadruple-zeta one, in PySCF, 2 runs (2 atoms): 4 to 5 s each on 4 vCPUs (AMD EPYC)."]}